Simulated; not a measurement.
{"material": "amorphous As₃₆Si₈Se₅₆", "family": "chalcogenide glasses", "design": {"Ge": 0, "As": 36, "Sb": 0, "Si": 8, "Ga": 0, "chalcogens": {"Se": 100}}, "nominal_atomic_percent": {"As": 36, "Si": 8, "Se": 56.0}, "method": "One small cell of this glass, which a learned potential quenched from the melt. r²SCAN-D3 in the DFT code relaxed the atoms without spin, in a cell whose volume the potential had set, and HSE06 was run on the result. A gap lies between a cell's highest filled and lowest empty levels at Γ. The gap without tail states leaves about four orbitals per hundred atoms out of each band. The formation energy is from the elements' crystals, with no correction. The quench is many orders of magnitude faster than any real melt's, and the glass has no hydrogen or pores, so a deposited film may be denser or lighter. This composition may crystallise or unmix when it is really melted. In tests r²SCAN-D3 lowered the potential's resting cells by 20 to 75 meV/atom, so the potential's structures are approximate.", "check_against_measurements": "None of these values has been checked against measurements.", "atoms_in_the_cell": {"As": 30, "Se": 46, "Si": 7}, "shows_crystalline_order": false, "formation_energy_ev_per_atom": -0.127, "r2scan_gap_ev": 1.52, "r2scan_gap_without_tail_states_ev": 1.946, "hse06_gap_ev": 1.984, "hse06_gap_without_tail_states_ev": 2.481, "relaxation": {"converged": true, "steps": 17, "energy_change_ev": -1.396, "largest_force_left_ev_per_angstrom": 0.051}, "structure_from_the_learned_potential": {"cubic_cell_side_angstrom": 13.685, "positions_angstrom": {"As": [[0.075, 0.199, 11.55], [12.403, 7.032, 4.412], [4.105, 0.917, 1.292], [11.844, 2.983, 13.146], [1.027, 2.908, 1.886], [10.278, 7.581, 9.546], [9.027, 0.366, 5.57], [11.111, 1.659, 1.434], [3.272, 7.944, 2.56], [0.958, 11.333, 8.76], [1.655, 0.882, 8.126], [9.188, 4.576, 11.084], [9.955, 4.6, 13.458], [7.506, 9.609, 9.122], [12.216, 7.243, 6.914], [12.765, 12.564, 13.508], [0.097, 7.923, 0.514], [2.699, 12.532, 1.327], [11.227, 10.049, 1.907], [8.493, 3.959, 5.066], [6.711, 5.756, 2.152], [13.219, 13.228, 8.003], [4.927, 10.984, 5.08], [12.592, 10.077, 9.328], [8.084, 10.301, 3.513], [0.486, 9.601, 12.336], [3.967, 9.609, 6.947], [10.046, 4.741, 3.25], [9.975, 7.171, 3.822], [6.485, 4.296, 12.765]], "Se": [[5.007, 4.443, 1.009], [6.44, 5.09, 4.464], [2.042, 12.17, 3.626], [10.824, 3.146, 7.532], [4.42, 2.73, 7.69], [7.222, 10.673, 5.745], [4.473, 10.881, 1.369], [12.329, 9.65, 6.95], [13.283, 0.969, 2.223], [1.566, 5.432, 6.931], [2.934, 5.829, 3.687], [4.474, 13.085, 6.25], [8.018, 1.88, 3.969], [13.633, 9.607, 2.247], [3.9, 1.894, 3.487], [13.351, 4.442, 0.584], [11.136, 1.507, 5.871], [10.58, 13.52, 13.608], [5.558, 10.224, 10.425], [7.423, 4.531, 8.444], [0.087, 8.24, 10.373], [8.057, 7.637, 10.435], [7.695, 9.93, 13.552], [6.543, 13.134, 12.68], [9.362, 2.215, 10.636], [7.712, 0.88, 7.571], [9.831, 7.095, 7.183], [10.419, 7.79, 1.537], [7.672, 12.525, 2.576], [11.963, 13.627, 10.0], [11.961, 10.568, 12.4], [5.633, 2.497, 11.343], [2.347, 2.052, 0.057], [2.458, 7.401, 0.346], [0.956, 2.933, 9.22], [8.213, 3.052, 0.31], [5.668, 7.944, 2.15], [8.908, 11.295, 10.213], [4.975, 7.436, 6.532], [11.205, 5.392, 10.119], [1.974, 8.942, 5.732], [12.154, 4.654, 4.432], [1.275, 1.45, 5.803], [1.676, 12.183, 10.906], [10.422, 10.459, 4.168], [3.926, 5.408, 9.883]], "Si": [[2.749, 4.128, 8.406], [2.945, 0.244, 4.763], [7.191, 11.165, 11.706], [8.789, 2.639, 8.479], [5.47, 3.779, 9.445], [6.544, 11.689, 0.769], [2.914, 6.85, 5.731]]}}, "structure_relaxed_by_dft": {"cubic_cell_side_angstrom": 13.685, "positions_angstrom": {"As": [[13.602, 0.531, 11.376], [12.585, 6.825, 4.72], [3.811, 0.888, 0.838], [11.658, 2.849, 13.587], [0.746, 2.768, 2.241], [10.597, 7.596, 9.92], [8.296, 0.602, 5.89], [10.814, 1.363, 1.696], [3.196, 7.905, 2.138], [1.112, 11.511, 8.778], [1.782, 0.893, 7.896], [9.287, 4.686, 11.453], [9.675, 4.334, 0.169], [7.833, 9.514, 9.236], [12.362, 7.228, 7.168], [12.961, 12.796, 13.38], [13.633, 7.887, 0.221], [2.682, 12.38, 1.026], [11.184, 9.84, 1.729], [8.287, 4.48, 5.211], [6.593, 5.793, 1.448], [13.369, 13.248, 7.762], [5.156, 10.759, 4.998], [12.821, 10.158, 9.399], [8.167, 10.368, 3.384], [0.802, 9.645, 12.407], [4.181, 9.523, 6.933], [10.196, 4.632, 3.619], [10.174, 7.076, 4.049], [6.396, 3.928, 12.646]], "Se": [[4.752, 4.383, 0.651], [6.757, 5.805, 3.853], [2.137, 12.105, 3.328], [10.189, 3.383, 7.303], [4.387, 2.82, 7.56], [7.453, 10.517, 5.675], [4.528, 10.881, 0.568], [12.493, 9.61, 7.024], [12.854, 1.056, 2.896], [1.67, 5.393, 6.556], [3.015, 5.938, 3.506], [4.555, 12.857, 6.093], [7.41, 2.334, 4.537], [13.576, 9.378, 2.134], [4.317, 1.508, 3.06], [13.003, 4.358, 1.182], [10.546, 1.262, 6.344], [10.638, 13.245, 0.086], [5.86, 10.301, 10.376], [7.225, 4.722, 8.848], [0.542, 8.389, 10.322], [8.375, 7.729, 10.804], [7.925, 10.049, 13.533], [6.922, 13.263, 12.619], [9.372, 2.359, 10.825], [7.403, 0.919, 8.121], [10.006, 6.87, 7.674], [10.313, 7.574, 1.703], [7.405, 12.587, 2.643], [12.009, 0.01, 9.671], [12.329, 10.738, 12.328], [5.311, 2.31, 11.193], [1.79, 2.038, 0.177], [2.12, 6.801, 0.294], [0.842, 2.921, 8.785], [7.897, 2.716, 0.468], [5.511, 7.922, 1.418], [9.185, 11.341, 10.134], [5.128, 7.323, 6.525], [11.452, 5.675, 11.096], [2.193, 8.972, 5.653], [12.257, 4.448, 4.907], [1.682, 1.464, 5.503], [1.756, 12.73, 10.742], [10.497, 10.633, 3.948], [3.673, 5.421, 9.825]], "Si": [[2.667, 4.183, 8.191], [3.193, 0.087, 4.478], [7.491, 11.293, 11.644], [8.498, 2.79, 8.781], [5.235, 3.787, 9.446], [6.648, 11.775, 0.659], [3.113, 6.894, 5.568]]}}, "run_times": ["a learned potential's quench at 0.5 K/ps in LAMMPS, 4 melts to a run, 4 runs (400 atoms): 5,688 to 6,184 s each on 4 vCPUs (AMD EPYC).", "a learned potential's quench of 6 small cells in LAMMPS (78 atoms): 211 s on 4 vCPUs (AMD EPYC).", "r²SCAN-D3 relaxation, 6 runs (78 to 83 atoms): 204 to 625 s each on 16 vCPUs (AMD EPYC).", "r²SCAN-D3 single point, 6 runs (78 to 83 atoms): 16 to 50 s each on 16 vCPUs (AMD EPYC, Intel Xeon).", "HSE06 single point, 6 runs (78 to 83 atoms): 30 to 94 s each on 16 vCPUs (AMD EPYC, Intel Xeon)."]}